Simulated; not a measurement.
{"material": "P6₃/mmc YSF(0001) on P2₁/m Zn₃Mo₂O₉(001)", "family": "junctions of semiconductors and insulators", "design": {"substrate": "Zn3Mo2O9", "film": "YSF", "fit": 1}, "method": "One abrupt interface between two stoichiometric slabs in vacuum, at 0 K, with the film strained to the substrate. Indices are on the axes of each space group's standard setting. Each crystal was relaxed beforehand in r²SCAN+rVV10 in VASP. The learned potential PET-MAD ranked its faces and endings, and with D3 chose the arrangement, and but for magnetic metals and some other magnets set the film's thinning and inner displacements and each slab's far face, which DFT holds as they are. r²SCAN+rVV10 in our DFT code (PAW, 480 eV, dipole correction) relaxed up to 6 Å on each side of the interface, and the same atoms of each slab alone, for up to three pairs of endings. The values are those of the pair with the highest work of separation less the cost of its two cuts, which is the potential's less what the bare slabs gain in DFT. Band edges are those of the unstrained bulk crystals in HSE06, plus any spin–orbit shift from r²SCAN in VASP, lined up by the atoms' potentials in each slab's middle, and followed to the interface along any field there.", "check_against_measurements": {"summary": "The valence offsets were compared with published measurements on 103 pairs, whatever face was measured, and the conduction offsets on 40, many of them derived from measured gaps. They were 0.91 and 0.93 eV off (root mean square). Half of the valence offsets were within 0.38 eV, but 19 missed by over 1 eV, and the worst by 3.9 eV. Sorted afterwards, those with a face that is said to be made neutral by a partly filled plane, or with a warning of a field, did no better than predicting no change, and those with a gap of over 6 eV were about 1.2 eV off. The work and the dipole are unchecked. About a fifth of the library was added after this comparison: most of its magnets, ordered alloys and semimetals, every crystal of over 24 atoms, and those with Pr, Nd or a noble gas.", "properties": {"valence offset": {"bar": "missed, with a mean error in a change of 0.92 eV, against a bar of 0.35 and 1.76 for predicting no change", "least_change_taken_as_resolved": "0.95 eV"}, "conduction offset": {"bar": "missed, with a mean error in a change of 0.70 eV, against a bar of 0.35 and 1.42 for predicting no change", "least_change_taken_as_resolved": "0.95 eV"}}}, "warnings": ["Only those faces of Zn₃Mo₂O₉ that have small cells were tried, so it may have one of lower energy.", "Nothing tests how far the two crystals would react in time, or whether this interface could be grown. Other faces, endings or oxygen contents can give very different values."], "caution": "Some of these results are doubtful; see the notes after them.", "substrate": {"formula": "Zn3Mo2O9", "space_group": "P2_1/m", "lattice_lengths_A": [7.721, 7.091, 8.348], "face": "(001)", "cells_in_the_ending": 1, "outer_planes_before_relaxing": "O, Zn₂O₄ at 0.4 Å, Mo₂O at 0.9 Å, O₂ at 2.4 Å", "on_the_relaxed_bare_face": "each element's outermost atom lies at a depth of 0.0 Å for O, 0.5 Å for Zn and 0.8 Å for Mo", "hse06_gap_eV": 4.4, "r2scan_rvv10_gap_without_spin_orbit_coupling_eV": 3.17, "spin_orbit_coupling_included": true, "bare_ionisation_energy_eV": 7.6, "bare_electron_affinity_eV": 3.19}, "film": {"formula": "YSF", "space_group": "P6_3/mmc", "lattice_lengths_A": [4.027, 4.027, 16.708], "face": "(0001)", "cells_in_the_ending": 2, "outer_planes_before_relaxing": "YF₂, S₂ at 2.7 Å", "on_the_relaxed_bare_face": "each element's outermost atom lies at a depth of 0.0 Å for F, 1.7 Å for Y and 4.0 Å for S", "note": "The lattice lengths are the unstrained crystal's, and the bare levels the strained film's.", "hse06_gap_eV": 3.53, "r2scan_rvv10_gap_without_spin_orbit_coupling_eV": 2.94, "spin_orbit_coupling_included": true, "bare_ionisation_energy_eV": 7.4, "bare_electron_affinity_eV": 3.87}, "fit": "4 cells of YSF(0001) on 1 of Zn₃Mo₂O₉(001), with [10-10] along [010], in 54.8 Å² and 156 atoms; the film is strained by +1.7% and −4.1% in the plane and +0.8% along its normal", "values": {"valence_offset_eV": 1.66, "conduction_offset_eV": 0.79, "work_of_separation_J_per_m2": 1.0, "shortest_distance_across_A": 1.9, "interface_dipole_eV": 1.47, "alignment": "staggered (type II), with the lower conduction edge in Zn₃Mo₂O₉ and the higher valence edge in YSF"}, "standard_errors": {}, "definitions": {"valence_offset_eV": "The film's valence edge less the substrate's.", "conduction_offset_eV": "The film's conduction edge less the substrate's.", "work_of_separation_J_per_m2": "The energy to part the interface into two relaxed slabs, with the film still strained.", "shortest_distance_across_A": "The shortest distance between an atom of the substrate and one of the film.", "interface_dipole_eV": "How far joining raises the film's levels against the substrate's, from where a common vacuum level puts them."}, "search": ["the learned potential PET-MAD, with D3's dispersion, relaxed 30 placings of 3 pairs of endings, and has a work of separation of 1.02 J/m² for this one", "Zn₃Mo₂O₉ ends, before relaxing and in one cell of its face, in O, Zn₂O₄ at 0.4 Å, Mo₂O at 0.9 Å, O₂ at 2.4 Å", "YSF(0001) is made neutral by a partly filled outer plane, and ends, before relaxing and in 2 cells of its face, in YF₂, S₂ at 2.7 Å"], "other_endings": ["in the same DFT with Zn₃Mo₂O₉ ending in O₂, Mo₂O at 1.9 Å, Zn₂O₄ at 2.4 Å, O at 2.8 Å (the cut goes through a plane of O₃, and leaves it partly filled, with O₂), which ranks 0.15 J/m² behind: valence offset +2.56 eV, conduction offset +1.69 eV, dipole +1.04 eV and work of separation 0.82 J/m², with a bare ionisation energy of 8.92 eV for Zn₃Mo₂O₉ and F–Zn nearest across (its joined cell's furthest atom, of F, moved 2.45 Å; less sure, for a rearranged joined cell, a rearranged bare slab and the start of a reaction or of mixing)", "in the same DFT with Zn₃Mo₂O₉ ending in Zn₂O₂, O at 1.2 Å, Zn₂O₄ at 1.6 Å, Mo₂O at 2.1 Å, which ranks 0.32 J/m² behind: valence offset +0.73 eV, conduction offset −0.14 eV, dipole +0.83 eV and work of separation 0.67 J/m², with a bare ionisation energy of 7.30 eV for Zn₃Mo₂O₉ and F–Zn nearest across (its joined cell's furthest atom, of Y, moved 2.59 Å; less sure, for a rearranged joined cell, a rearranged bare slab and the start of a reaction or of mixing)"], "bonding": "shortest distance across 1.90 Å (F–Zn, the film's atom first); contacts within 1.17 times their covalent radii and 0.7 Å of both atoms' shortest: F–Zn 3.7 per nm² at 1.90–1.91 Å, Y–O 5.5 per nm² at 2.37–2.49 Å", "structure": {"cell_A": [[7.091, 0.0, 0.0], [0.0, 7.721, 0.0], [0.0, 0.0, 61.44]], "symbols": "O Zn Zn O O O O Zn O O Zn O Mo Mo O O O O Mo Mo O Zn O O Zn O O O O Zn Zn O O O O Zn O O Zn O Mo Mo O O O O Mo Mo O Zn O O Zn O O O O Zn Zn O O O O Zn O O Zn O Mo Mo O O O O Mo Mo O Zn O O Zn O O O F Y F S S Y Y S S Y F F Y F F S S Y Y S S Y F F Y F F S S Y Y S S Y F F F Y F S S Y Y S S Y F F Y F F S S Y Y S S Y F F Y F F S S Y Y S S Y F F", "substrate_atoms": 84, "positions_from_the_learned_potential_A": [[5.32, 3.38, 6.69], [3.54, 3.96, 6.85], [7.09, 3.96, 6.85], [1.77, 4.56, 6.77], [5.31, 0.16, 7.82], [0.33, 2.29, 8.12], [3.21, 2.29, 8.13], [5.32, 2.07, 8.12], [6.76, 5.46, 8.33], [3.87, 5.46, 8.34], [1.77, 5.65, 8.37], [1.77, 7.57, 8.53], [5.32, 6.41, 8.76], [1.77, 1.56, 8.87], [5.32, 2.2, 10.09], [1.77, 5.05, 10.25], [5.32, 6.8, 10.47], [1.77, 1.8, 10.6], [5.32, 2.43, 11.83], [1.77, 5.43, 11.96], [5.32, 4.16, 12.12], [5.32, 6.09, 12.29], [0.34, 6.39, 12.4], [3.21, 6.39, 12.4], [1.77, 1.99, 12.53], [6.75, 1.67, 12.57], [3.89, 1.67, 12.57], [1.77, 3.92, 12.87], [5.32, 7.02, 14.0], [3.55, 0.07, 14.05], [0.0, 0.07, 14.05], [1.77, 0.83, 14.1], [5.32, 3.94, 15.23], [0.34, 6.18, 15.53], [3.2, 6.18, 15.53], [5.32, 5.86, 15.57], [6.75, 1.47, 15.7], [3.89, 1.47, 15.7], [1.77, 1.77, 15.81], [1.77, 3.69, 15.98], [5.32, 2.43, 16.14], [1.77, 5.43, 16.27], [5.32, 6.0, 17.51], [1.77, 1.16, 17.66], [5.32, 2.8, 17.85], [1.77, 5.68, 18.01], [5.32, 6.25, 19.24], [1.77, 1.53, 19.38], [5.32, 0.27, 19.54], [5.32, 2.19, 19.71], [0.34, 2.49, 19.82], [3.21, 2.49, 19.82], [1.77, 5.82, 19.95], [6.75, 5.5, 19.99], [3.89, 5.5, 19.99], [1.77, 0.02, 20.29], [5.32, 3.13, 21.42], [3.55, 3.89, 21.47], [0.0, 3.89, 21.47], [1.77, 4.66, 21.51], [5.32, 0.04, 22.65], [0.37, 2.23, 22.96], [3.21, 2.19, 22.87], [5.33, 1.96, 22.97], [6.72, 5.29, 23.09], [3.84, 5.3, 23.22], [1.74, 5.52, 23.28], [1.76, 7.45, 23.47], [5.31, 6.26, 23.55], [1.8, 1.48, 23.67], [5.35, 2.31, 24.89], [1.5, 4.77, 25.12], [5.4, 6.73, 25.24], [1.91, 1.79, 25.4], [5.58, 2.52, 26.61], [1.64, 5.22, 26.81], [6.05, 4.22, 26.93], [5.23, 5.97, 26.99], [0.51, 6.51, 27.2], [3.25, 5.86, 26.99], [2.1, 1.95, 27.28], [6.85, 1.46, 27.23], [4.07, 2.2, 27.43], [1.64, 3.78, 27.99], [1.79, 0.03, 54.64], [0.6, 1.96, 54.32], [6.5, 3.89, 54.75], [3.75, 0.08, 51.76], [0.25, 2.0, 51.82], [1.52, 0.07, 50.28], [4.93, 2.0, 50.36], [2.67, 2.0, 48.85], [6.22, 3.93, 48.85], [2.65, 2.0, 46.11], [1.48, 0.07, 46.12], [3.81, 0.07, 46.1], [6.19, 3.94, 46.11], [5.02, 2.0, 46.12], [0.27, 2.0, 46.1], [2.67, 2.0, 43.37], [6.22, 3.93, 43.37], [1.46, 0.07, 41.9], [5.0, 2.0, 41.9], [3.79, 0.07, 40.43], [0.24, 2.0, 40.43], [3.81, 0.07, 37.69], [1.44, 0.07, 37.68], [2.65, 2.0, 37.7], [0.27, 2.0, 37.69], [4.98, 2.0, 37.68], [6.19, 3.93, 37.7], [3.78, 0.09, 34.89], [0.18, 1.9, 34.98], [1.46, 0.05, 33.39], [5.01, 1.99, 33.37], [2.58, 2.13, 32.0], [6.37, 3.96, 32.14], [1.21, 3.84, 30.27], [7.0, 2.25, 29.73], [2.01, 0.76, 28.78], [1.79, 3.89, 54.64], [0.6, 5.82, 54.32], [6.5, 0.03, 54.75], [3.75, 3.94, 51.76], [0.25, 5.86, 51.82], [1.52, 3.93, 50.28], [4.93, 5.86, 50.36], [2.67, 5.86, 48.85], [6.22, 0.07, 48.85], [2.65, 5.87, 46.11], [1.48, 3.93, 46.12], [3.81, 3.93, 46.1], [6.19, 0.07, 46.11], [5.02, 5.86, 46.12], [0.27, 5.86, 46.1], [2.67, 5.86, 43.37], [6.22, 0.07, 43.37], [1.46, 3.93, 41.9], [5.0, 5.86, 41.9], [3.79, 3.93, 40.43], [0.24, 5.86, 40.43], [3.81, 3.93, 37.69], [1.44, 3.93, 37.68], [2.65, 5.86, 37.7], [0.27, 5.87, 37.69], [4.98, 5.86, 37.68], [6.19, 0.07, 37.7], [3.92, 3.92, 34.99], [0.19, 5.95, 34.99], [1.49, 3.93, 33.83], [4.99, 5.88, 33.4], [2.61, 5.69, 32.04], [6.22, 0.06, 31.91], [7.07, 0.12, 29.17], [5.19, 7.06, 28.55], [0.54, 5.79, 29.71]], "relaxed_positions_A": [[5.32, 3.38, 6.69], [3.54, 3.96, 6.85], [7.09, 3.96, 6.85], [1.77, 4.56, 6.77], [5.31, 0.16, 7.82], [0.33, 2.29, 8.12], [3.21, 2.29, 8.13], [5.32, 2.07, 8.12], [6.76, 5.46, 8.33], [3.87, 5.46, 8.34], [1.77, 5.65, 8.37], [1.77, 7.57, 8.53], [5.32, 6.41, 8.76], [1.77, 1.56, 8.87], [5.32, 2.2, 10.09], [1.77, 5.05, 10.25], [5.32, 6.8, 10.47], [1.77, 1.8, 10.6], [5.32, 2.43, 11.83], [1.77, 5.43, 11.96], [5.32, 4.16, 12.12], [5.32, 6.09, 12.29], [0.34, 6.39, 12.4], [3.21, 6.39, 12.4], [1.77, 1.99, 12.53], [6.75, 1.67, 12.57], [3.89, 1.67, 12.57], [1.77, 3.92, 12.87], [5.32, 7.02, 14.0], [3.55, 0.07, 14.05], [0.0, 0.07, 14.05], [1.77, 0.83, 14.1], [5.32, 3.94, 15.23], [0.34, 6.18, 15.53], [3.2, 6.18, 15.53], [5.32, 5.86, 15.57], [6.75, 1.47, 15.7], [3.89, 1.47, 15.7], [1.77, 1.77, 15.81], [1.77, 3.69, 15.98], [5.32, 2.43, 16.14], [1.77, 5.43, 16.27], [5.32, 6.0, 17.51], [1.77, 1.16, 17.66], [5.32, 2.8, 17.85], [1.77, 5.68, 18.01], [5.32, 6.25, 19.24], [1.77, 1.53, 19.38], [5.32, 0.27, 19.54], [5.32, 2.19, 19.71], [0.34, 2.49, 19.82], [3.21, 2.49, 19.82], [1.77, 5.82, 19.95], [6.75, 5.5, 19.99], [3.89, 5.5, 19.99], [1.77, 0.02, 20.29], [5.32, 3.13, 21.42], [3.55, 3.89, 21.47], [0.0, 3.89, 21.47], [1.77, 4.66, 21.51], [5.32, 0.04, 22.65], [0.37, 2.21, 22.88], [3.22, 2.2, 22.89], [5.34, 1.96, 22.97], [6.72, 5.28, 23.09], [3.85, 5.29, 23.18], [1.75, 5.51, 23.29], [1.78, 7.45, 23.47], [5.31, 6.26, 23.54], [1.79, 1.48, 23.66], [5.41, 2.28, 24.87], [1.55, 4.8, 25.14], [5.37, 6.7, 25.23], [1.82, 1.84, 25.37], [5.54, 2.5, 26.61], [1.66, 5.26, 26.83], [5.91, 4.21, 26.95], [5.24, 6.01, 27.02], [0.44, 6.48, 27.2], [3.22, 5.98, 27.03], [2.0, 1.96, 27.27], [6.83, 1.48, 27.29], [4.0, 2.1, 27.33], [1.66, 3.82, 27.98], [1.84, 0.05, 54.68], [0.64, 1.98, 54.36], [6.54, 3.91, 54.79], [3.79, 0.09, 51.8], [0.29, 2.02, 51.86], [1.56, 0.09, 50.33], [4.98, 2.02, 50.4], [2.72, 2.02, 48.9], [6.26, 3.95, 48.9], [2.69, 2.02, 46.15], [1.52, 0.09, 46.16], [3.86, 0.09, 46.15], [6.24, 3.95, 46.15], [5.07, 2.02, 46.16], [0.31, 2.02, 46.15], [2.71, 2.02, 43.41], [6.26, 3.95, 43.41], [1.5, 0.09, 41.94], [5.05, 2.02, 41.94], [3.83, 0.09, 40.47], [0.29, 2.02, 40.47], [3.86, 0.09, 37.73], [1.48, 0.09, 37.72], [2.69, 2.02, 37.74], [0.31, 2.02, 37.73], [5.03, 2.02, 37.72], [6.23, 3.95, 37.74], [3.82, 0.11, 34.92], [0.23, 1.92, 35.0], [1.5, 0.08, 33.42], [5.05, 2.02, 33.41], [2.64, 2.14, 32.02], [6.41, 3.99, 32.14], [1.3, 3.89, 30.32], [7.15, 2.25, 29.77], [2.01, 0.67, 28.68], [1.84, 3.91, 54.68], [0.64, 5.84, 54.36], [6.54, 0.05, 54.79], [3.79, 3.95, 51.8], [0.29, 5.88, 51.86], [1.56, 3.95, 50.33], [4.98, 5.88, 50.4], [2.72, 5.88, 48.9], [6.26, 0.09, 48.9], [2.69, 5.88, 46.15], [1.52, 3.95, 46.16], [3.86, 3.95, 46.15], [6.24, 0.09, 46.15], [5.07, 5.88, 46.16], [0.31, 5.88, 46.15], [2.71, 5.88, 43.41], [6.26, 0.09, 43.41], [1.5, 3.95, 41.94], [5.05, 5.88, 41.94], [3.83, 3.95, 40.47], [0.29, 5.88, 40.47], [3.86, 3.95, 37.73], [1.48, 3.95, 37.72], [2.69, 5.88, 37.74], [0.31, 5.88, 37.73], [5.03, 5.88, 37.72], [6.23, 0.09, 37.74], [3.96, 3.94, 35.02], [0.24, 5.97, 35.02], [1.53, 3.95, 33.86], [5.04, 5.89, 33.44], [2.66, 5.72, 32.07], [6.27, 0.08, 31.95], [7.09, 0.13, 29.23], [5.21, 7.08, 28.6], [0.64, 5.82, 29.72]], "largest_force_eV_per_A": 0.063}, "notes_on_the_results": {"warnings": ["In the slab of YSF, the elements' potentials have shifted from the bulk's by amounts that differ by 0.34 eV, and their mean places its edges.", "YSF's bare levels, and so the dipole, are those of its partly filled plane, and may be far from a real surface's. So may the line-up, where the crystals hardly bond.", "The joined cell has rearranged, moving an atom of Y in YSF by 2.4 Å, and another search could end elsewhere.", "The crystals have begun to react or mix, and the values include that. These atoms have lost at least half of their shortest bonds to their own crystal, and are bonded to the other: 1 Y of YSF (from F to O) and 1 F of YSF (from Y to Zn).", "Alone, the slab of YSF has rearranged, moving an atom of F by 2.9 Å. Its bare levels are that slab's, and the work is measured against it."]}, "run_times": ["structure search with the learned potential PET-MAD and D3 (156 atoms): 685 s on 16 vCPUs (AMD EPYC).", "r²SCAN+rVV10 potentials and edges of a bulk crystal in our DFT code, 2 runs (12 to 28 atoms): 7 to 9 s each on 16 vCPUs (AMD EPYC).", "HSE06 band edges of a bulk crystal in our DFT code (28 atoms): 12 s on 60 vCPUs (AMD EPYC).", "HSE06 band edges of a bulk crystal in our DFT code (12 atoms): 9 s on 16 vCPUs (AMD EPYC).", "r²SCAN+rVV10 relaxation of a slab in our DFT code, 7 runs (72 to 156 atoms): 39 to 578 s each on 16 vCPUs (AMD EPYC, Intel Xeon).", "r²SCAN+rVV10 single point of a slab in our DFT code, 7 runs (72 to 156 atoms): 47 to 626 s each on 16 vCPUs (AMD EPYC, Intel Xeon)."]}